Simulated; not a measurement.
{"property": "how strain changes a point defect's energies", "host": "wurtzite AlN", "formula": "AlN", "defect": "C on a site of N paired with Li on a site of Al", "symbol": "C_N–Li_Al", "method": "Plane-wave PAW DFT, in a supercell of 300 sites with one k-point at Γ, Gaussian smearing of 0.01 eV and no symmetry, at 0 K and without vibrations, dispersion or spin–orbit coupling. Each charge starts from its own lowest site, structure and spin, which a search of many sites, rebonded shapes and random moves had found in r²SCAN and HSE06, without strain and with an older build. HSE06 relaxed the atoms to 0.005 eV/Å without strain, and to 0.01 at each strain of the series. DD-r²SCAN and r²SCAN each moved the atoms again, without strain. Each method has its own lattice and elastic constants, and its cutoff's middle is 510 eV in HSE06, 570 eV in DD-r²SCAN and 570 eV in r²SCAN. DD-r²SCAN is a dielectric-dependent global hybrid on r²SCAN, whose 23.6% of exact exchange is the inverse of r²SCAN's optical permittivity. G₀W₀ gives only the slope of the host's gap, on r²SCAN's orbitals and lattice and among 6×6×2 k-points, and warned that its gap or screening isn't converged. Each relaxed cell was searched for lower electronic states, with an open shell's net spin held. A strained one starts from the unstrained structure and magnetic order, so another form may come lower under strain. Dipoles come from the stress less the perfect supercell's, averaged over the defect's own symmetry. Charged formation energies have Kumagai and Oba's correction, with r²SCAN's static permittivity and its slope in the strain. Their dipoles take the band edge's own slope, in place of the program's estimated offset.", "known_error": "Against measurements, and as a share of their mean size, HSE06 missed the volumes of 12 dopants in Si, Ge, GaAs and diamond by 20% on average, the pressure shifts of 16 levels in Si, Ge, GaAs and InP by 19%, and the traceless dipoles of 6 defects in Si and diamond by 26%, with every clear sign right. Most of those levels' shifts are largely the band's own. No other host was checked, and so no oxide or nitride.", "definitions": "Strain and stress are positive in tension. The conventional cell's a lies along x and its b in the plane of x and y, and tensors are listed as xx, yy, zz, yz, xz and xy. The elastic dipole is minus the formation energy's slope in the strain, with the atoms' chemical potentials fixed. The relaxation volume is that energy's slope in the pressure, where 1 Å³ is 6.24 meV/GPa. It's the crystal's change of volume at a fixed number of sites. An atom's listed neighbours are only its nearest, and may leave out bonds that are over about a tenth longer. A charged defect's values depend on where its electrons go, and have the Fermi level tied to the valence band's top unless they name the conduction band. Where a strain splits either edge, dipoles and slopes take its mean, while the series takes the highest valence state and the lowest conduction one. Under biaxial strain the crystal is a film on the named plane with a free face, and under uniaxial stress a bar along the named direction with free sides, both by linear elasticity. The values hold only for the printed form and its copies under the host's symmetry. Any form on an unlike site or along an unlike bond (basal instead of along c, or the reverse) wasn't strained, though it can lie close in energy and have slopes of the other sign.", "notes": ["At the charge -3: In the search this pair lay above its separated parts at every Fermi level, so it isn't bound, and would last only while they can't move.", "By the search it can also take the charge +2, +3, +4 and +5, at which it wasn't strained."], "host_crystal": {"space_group": "P6_3mc", "a_b_c_Å": {"HSE06": [3.105, 3.105, 4.968], "DD-r²SCAN": [3.094, 3.094, 4.951], "r²SCAN": [3.107, 3.107, 4.979]}, "volume_per_atom_Å3": {"HSE06": 10.37, "DD-r²SCAN": 10.26, "r²SCAN": 10.41}, "bulk_modulus_GPa": {"HSE06": 212, "DD-r²SCAN": 220, "r²SCAN": 210}, "elastic_constants_in_HSE06_GPa": {"C11": 406, "C12": 140, "C13": 110, "C33": 381, "C44": 123, "C66": 133}, "band_gap_eV": {"HSE06": 5.62, "DD-r²SCAN": 6.79, "r²SCAN": 4.91}, "gap_under_pressure_meV_per_GPa": {"HSE06": 43.7, "DD-r²SCAN": 43.8, "r²SCAN": 42.1, "G₀W₀": 47.5}, "dipole_to_add_per_unit_charge_for_the_conduction_band_in_HSE06_eV": [12.2, 12.2, 4.4, 0.0, 0.0, 0.0]}, "states": [{"charge": -1, "net_spin_μB": 0, "structure_in_HSE06": {"point_group_within_0.1_Å": "3m", "in_words": "One Li has 3 N at 1.93 Å, and lies 0.37 Å from a site of Al, which in the perfect crystal has 4 neighbours at a mean 1.89 Å. One C has 3 Al at 1.94 Å, and lies 0.24 Å from a site of N, which in the perfect crystal has 4 neighbours at a mean 1.89 Å.", "nearest_atoms_Å": ["Li 0.00 0.00 -1.25", "C 0.00 0.00 1.25", "N 0.00 -1.92 -1.48", "N 1.66 0.96 -1.48", "N -1.66 0.96 -1.48", "Al 0.00 -1.91 1.56", "Al 1.65 0.95 1.56", "Al -1.65 0.95 1.56"]}, "Bader_charges_and_volumes_in_HSE06": "Li +0.86 e and 2.9 Å³; C -1.85 e and 18.7 Å³; the perfect host's Al +2.48 e and 3.7 Å³; the perfect host's N -2.48 e and 17.0 Å³", "elastic_dipole_eV": {"HSE06": [16.1, 16.1, -4.0, 0.0, 0.0, 0.0], "DD-r²SCAN": [16.3, 16.3, -3.1, 0.0, 0.0, 0.0], "r²SCAN": [15.8, 15.8, -4.4, 0.0, 0.0, 0.0]}, "relaxation_volume_Å3": {"HSE06": 6.5, "DD-r²SCAN": 6.5, "r²SCAN": 6.3}, "relaxation_volume_with_the_Fermi_level_at_the_conduction_band_Å3": {"HSE06": -0.5, "DD-r²SCAN": -0.5, "r²SCAN": -0.5}, "slopes_of_the_formation_energy": {"meV_per_%_of_biaxial_strain": {"(0 0 1)": {"HSE06": -346, "DD-r²SCAN": -345, "r²SCAN": -341}}, "meV_per_%_of_strain_under_uniaxial_stress": {"[1 0 0]": {"HSE06": -123, "DD-r²SCAN": -123, "r²SCAN": -121}}}}, {"charge": -2, "net_spin_μB": 1, "structure_in_HSE06": {"point_group_within_0.04_Å": "3m", "in_words": "One Li has 3 N at 1.99 Å and 1 C at 2.20 Å, and lies on a site of Al, which in the perfect crystal has 4 neighbours at a mean 1.89 Å. One C has 3 Al at 1.89 Å and 1 Li at 2.20 Å, and lies 0.18 Å from a site of N, which in the perfect crystal has 4 neighbours at a mean 1.89 Å. The largest moments, in μB, are 0.58 on C.", "nearest_atoms_Å": ["Li 0.00 0.00 -1.10", "C 0.00 0.00 1.10", "Al 0.00 -1.85 1.48", "Al 1.60 0.93 1.48", "Al -1.60 0.93 1.48", "N 0.00 -1.93 -1.60", "N 1.67 0.96 -1.60", "N -1.67 0.96 -1.60"]}, "Bader_charges_and_volumes_in_HSE06": "Li +0.87 e and 2.9 Å³; C -2.38 e and 19.8 Å³", "elastic_dipole_eV": {"HSE06": [20.2, 20.2, -6.2, 0.0, 0.0, 0.0], "DD-r²SCAN": [20.9, 20.9, -6.2, 0.0, 0.0, 0.0], "r²SCAN": [19.9, 19.9, -6.9, 0.0, 0.0, 0.0]}, "relaxation_volume_Å3": {"HSE06": 7.7, "DD-r²SCAN": 7.7, "r²SCAN": 7.5}, "relaxation_volume_with_the_Fermi_level_at_the_conduction_band_Å3": {"HSE06": -6.2, "DD-r²SCAN": -6.3, "r²SCAN": -6.0}, "slopes_of_the_formation_energy": {"meV_per_%_of_biaxial_strain": {"(0 0 1)": {"HSE06": -440, "DD-r²SCAN": -452, "r²SCAN": -436}}, "meV_per_%_of_strain_under_uniaxial_stress": {"[1 0 0]": {"HSE06": -156, "DD-r²SCAN": -161, "r²SCAN": -156}}}}, {"charge": -3, "net_spin_μB": 0, "structure_in_HSE06": {"point_group_within_0.1_Å": "3m", "in_words": "One Li has 3 N at 2.06 Å and 1 C at 2.17 Å, and lies on a site of Al, which in the perfect crystal has 4 neighbours at a mean 1.89 Å. One C has 3 Al at 1.85 Å and 1 Li at 2.17 Å, and lies 0.35 Å from a site of N, which in the perfect crystal has 4 neighbours at a mean 1.89 Å. The host's other largest moves are Al by 0.48 Å.", "nearest_atoms_Å": ["Li 0.00 0.00 -1.08", "C 0.00 0.00 1.09", "Al 0.00 -1.84 1.30", "Al 1.59 0.92 1.30", "Al -1.59 0.92 1.30", "N 0.00 -1.93 -1.79", "N 1.67 0.97 -1.79", "N -1.67 0.97 -1.79", "Al 0.00 0.00 3.33"]}, "Bader_charges_and_volumes_in_HSE06": "Li +0.87 e and 3.0 Å³; C -3.06 e and 21.0 Å³", "elastic_dipole_eV": {"HSE06": [27.6, 27.6, -10.9, 0.0, 0.0, 0.0], "DD-r²SCAN": [28.5, 28.5, -11.0, 0.0, 0.0, 0.0], "r²SCAN": [27.1, 27.1, -11.5, 0.0, 0.0, 0.0]}, "relaxation_volume_Å3": {"HSE06": 9.9, "DD-r²SCAN": 9.9, "r²SCAN": 9.6}, "relaxation_volume_with_the_Fermi_level_at_the_conduction_band_Å3": {"HSE06": -11.1, "DD-r²SCAN": -11.2, "r²SCAN": -10.6}, "slopes_of_the_formation_energy": {"meV_per_%_of_biaxial_strain": {"(0 0 1)": {"HSE06": -614, "DD-r²SCAN": -632, "r²SCAN": -606}}, "meV_per_%_of_strain_under_uniaxial_stress": {"[1 0 0]": {"HSE06": -218, "DD-r²SCAN": -225, "r²SCAN": -216}}}}], "levels": [{"transition": "(-1/-2)", "above_the_valence_band_eV": {"HSE06": 2.27, "DD-r²SCAN": 2.69, "r²SCAN": 1.76}, "growth_of_its_distance_from_the_valence_band_meV_per_GPa": {"HSE06": 8, "DD-r²SCAN": 7, "r²SCAN": 8}, "growth_of_its_distance_from_the_conduction_band_meV_per_GPa": {"HSE06": 36, "DD-r²SCAN": 36, "r²SCAN": 34}}, {"transition": "(-2/-3)", "above_the_valence_band_eV": {"HSE06": 4.06, "DD-r²SCAN": 4.71, "r²SCAN": 3.56}, "growth_of_its_distance_from_the_valence_band_meV_per_GPa": {"HSE06": 13, "DD-r²SCAN": 13, "r²SCAN": 13}, "growth_of_its_distance_from_the_conduction_band_meV_per_GPa": {"HSE06": 30, "DD-r²SCAN": 30, "r²SCAN": 29}}], "agreement_of_the_methods": "Each of the defect's volumes and slopes has 3 methods. Of the 15 that aren't close to zero, they agree on every sign, and their range is a median 4% of the largest size. They agree on the order of the charges' volumes.", "series_in_HSE06": {"hydrostatic_pressure": {"volume_change_%": [-1.5, 0.0, 1.5], "pressure_GPa": [3.27, 0.0, -3.08], "band_gap_eV": [5.761, 5.623, 5.485], "charge_-1": {"change_in_formation_energy_meV": [124, 0, -132], "mean_distance_from_Li_to_its_3_nearest_N_Å": [1.915, 1.932, 1.948], "mean_distance_from_C_to_its_3_nearest_Al_Å": [1.926, 1.935, 1.944]}, "charge_-2": {"change_in_formation_energy_meV": [149, 0, -156], "mean_distance_from_Li_to_its_3_nearest_N_Å": [1.976, 1.993, 2.01], "mean_distance_from_C_to_its_3_nearest_Al_Å": [1.881, 1.889, 1.897]}, "charge_-3": {"change_in_formation_energy_meV": [187, 0, -201], "mean_distance_from_Li_to_its_3_nearest_N_Å": [2.04, 2.058, 2.077], "mean_distance_from_C_to_its_3_nearest_Al_Å": [1.841, 1.85, 1.86]}, "(-1/-2)_above_the_valence_band_eV": [2.292, 2.267, 2.243], "(-2/-3)_above_the_valence_band_eV": [4.097, 4.058, 4.013]}, "biaxial_strain_on_(0 0 1)": {"strain_%": [-2.0, -1.0, 0.0, 1.0, 2.0], "stress_GPa": [-10.51, -5.05, 0.0, 4.65, 8.92], "volume_change_per_unit_strain": 1.42, "band_gap_eV": [6.014, 5.84, 5.623, 5.405, 5.189], "rise_of_the_valence_top_beyond_its_mean_slope_meV": [28, -2, 0, -4, -15], "charge_-1": {"change_in_formation_energy_meV": [642, 345, 0, -344, -685], "mean_distance_from_Li_to_its_3_nearest_N_Å": [1.886, 1.907, 1.932, 1.958, 1.985], "mean_distance_from_C_to_its_3_nearest_Al_Å": [1.912, 1.922, 1.935, 1.948, 1.961]}, "charge_-2": {"change_in_formation_energy_meV": [799, 439, 0, -437, -870], "mean_distance_from_Li_to_its_3_nearest_N_Å": [1.945, 1.969, 1.993, 2.019, 2.045], "mean_distance_from_C_to_its_3_nearest_Al_Å": [1.866, 1.877, 1.889, 1.901, 1.914]}, "charge_-3": {"change_in_formation_energy_meV": [1110, 612, 0, -609, -1211], "mean_distance_from_Li_to_its_3_nearest_N_Å": [2.01, 2.033, 2.058, 2.084, 2.111], "mean_distance_from_C_to_its_3_nearest_Al_Å": [1.827, 1.838, 1.85, 1.862, 1.874]}, "(-1/-2)_above_the_valence_band_eV": [2.424, 2.361, 2.267, 2.174, 2.082], "(-2/-3)_above_the_valence_band_eV": [4.369, 4.231, 4.058, 3.886, 3.716]}, "uniaxial_stress_along_[1 0 0]": {"strain_%": [-1.0, 0.0, 1.0], "stress_GPa": [-3.53, 0.0, 3.35], "volume_change_per_unit_strain": 0.51, "band_gap_eV": [5.698, 5.623, 5.544], "charge_-1": {"change_in_formation_energy_meV": [120, 0, -124], "mean_distance_from_Li_to_its_3_nearest_N_Å": [1.923, 1.932, 1.941], "mean_distance_from_C_to_its_3_nearest_Al_Å": [1.93, 1.935, 1.94]}, "charge_-2": {"change_in_formation_energy_meV": [153, 0, -158], "mean_distance_from_Li_to_its_3_nearest_N_Å": [1.984, 1.993, 2.003], "mean_distance_from_C_to_its_3_nearest_Al_Å": [1.885, 1.889, 1.893]}, "charge_-3": {"change_in_formation_energy_meV": [213, 0, -221], "mean_distance_from_Li_to_its_3_nearest_N_Å": [2.049, 2.058, 2.067], "mean_distance_from_C_to_its_3_nearest_Al_Å": [1.846, 1.85, 1.854]}, "(-1/-2)_above_the_valence_band_eV": [2.3, 2.267, 2.233], "(-2/-3)_above_the_valence_band_eV": [4.118, 4.058, 3.995]}}, "run_times": ["HSE06 relaxation and search for lower states of the perfect supercell, in the DFT code (300 atoms): 30 s on one H100.", "HSE06 relaxation and search for lower states, in the DFT code, 3 runs (300 atoms): 959 to 10,725 s each on 16 vCPUs (Intel Xeon).", "HSE06 relaxations and searches for lower states under strain of the perfect supercell, in the DFT code, 3 runs (300 atoms): 50 to 97 s each on one H200.", "HSE06 relaxations and searches for lower states under strain, in the DFT code (300 atoms): 827 s on one H100.", "HSE06 relaxations and searches for lower states under strain, in the DFT code, 2 runs (300 atoms): 4,932 to 5,384 s each on 16 vCPUs (AMD EPYC).", "DD-r²SCAN relaxation and search for lower states of the perfect supercell, in the DFT code (300 atoms): 43 s on one H200.", "DD-r²SCAN relaxation and search for lower states, in the DFT code, 3 runs (300 atoms): 45 to 101 s each on one H100.", "r²SCAN relaxation and search for lower states of the perfect supercell, in the DFT code (300 atoms): 66 s on 16 vCPUs (AMD EPYC).", "r²SCAN relaxation and search for lower states, in the DFT code, 3 runs (300 atoms): 74 to 1,176 s each on 16 vCPUs (AMD EPYC, Intel Xeon)."]}